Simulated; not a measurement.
{"series": "Adsorption of the compounds SiX4 on Si(111), with one H on each top Si atom", "what_changes": "the ligands", "about": "These values are gathered from the members' own records, and the series may have further members that aren't given here. A pair of members is compared in the methods that have both. The methods disagree on it if two put it in opposite orders, each by more than any stated margin, and it's otherwise too close to tell if one is within that margin. Signs are counted likewise. A percentage is null where the mean size is within the margin. Agreement between methods doesn't show that they're right.", "quantities": [{"quantity": "adsorption energy, in eV", "methods_and_checks": ["Plane-wave PAW DFT, with one adsorbate in a periodic slab's cell. A learned potential proposed the poses, r²SCAN+rVV10 relaxed the best, and the other functionals took its lowest structure, which they relaxed again on metals and left as it was elsewhere, so another form may be lower in them. Each value is for the lowest structure found in which the adsorbate stays whole, counted from the clean slab and the free adsorbate, and is negative for binding. A member that reacted in every start, or in effect in its lowest structure, is missing. Reactions weren't searched for and no barrier was calculated, so a member with no remark on a lower product may be only metastable too. Members can also differ in their cell, as each one's coverage shows, and unlike surfaces in their slab's thickness and in how fully they're ended."], "members": [{"member": "SiH4", "note": "0.9 per nm²; no bond to the surface; its class is unchecked against measurements", "r²SCAN+rVV10": -0.12, "rev-vdW-DF2": -0.14, "RPBE-D3": -0.14, "HSE06-D3": -0.21, "ωB97M-V": -0.17}, {"member": "SiF4", "note": "0.9 per nm²; no bond to the surface; its class is unchecked against measurements", "r²SCAN+rVV10": -0.17, "rev-vdW-DF2": -0.14, "RPBE-D3": -0.15, "HSE06-D3": -0.21, "ωB97M-V": -0.18}, {"member": "SiCl4", "note": "0.9 per nm²; no bond to the surface; its class is unchecked against measurements", "r²SCAN+rVV10": -0.26, "rev-vdW-DF2": -0.28, "RPBE-D3": -0.29, "HSE06-D3": -0.41, "ωB97M-V": -0.34}, {"member": "SiBr4", "note": "0.9 per nm²; no bond to the surface; its class is unchecked against measurements", "r²SCAN+rVV10": -0.32, "rev-vdW-DF2": -0.34, "RPBE-D3": -0.37, "HSE06-D3": -0.54, "ωB97M-V": -0.42}, {"member": "SiI4", "note": "0.9 per nm²; no bond to the surface; its class is unchecked against measurements", "r²SCAN+rVV10": -0.41, "rev-vdW-DF2": -0.43, "RPBE-D3": -0.47, "HSE06-D3": -0.72, "ωB97M-V": -0.54}, {"member": "SiMe4", "note": "0.9 per nm²; no bond to the surface; its class is unchecked against measurements", "r²SCAN+rVV10": -0.26, "rev-vdW-DF2": -0.28, "RPBE-D3": -0.29, "HSE06-D3": -0.38, "ωB97M-V": -0.34}, {"member": "Si(OEt)4", "note": "0.9 per nm²; no bond to the surface; its class is unchecked against measurements", "r²SCAN+rVV10": -0.55, "rev-vdW-DF2": -0.58, "RPBE-D3": -0.58, "HSE06-D3": -0.72, "ωB97M-V": -0.7}], "agreement": {"margin": 0.05, "all methods": {"on_each_member's_sign": {"agree": 7, "disagree": 0}, "on_each_pair's_order": {"agree": 18, "disagree": 0, "too_close_to_tell": 3}}, "rev-vdW-DF2 against r²SCAN+rVV10": {"on_each_member's_sign": {"agree": 7, "disagree": 0}, "on_each_pair's_order": {"agree": 19, "disagree": 0, "too_close_to_tell": 2}, "mean_difference": -0.0143, "mean_absolute_difference_as_percent_of_the_mean_size": 7.7, "mean_absolute_difference_in_changes_between_members_as_percent_of_their_mean_size": 9.8}, "RPBE-D3 against r²SCAN+rVV10": {"on_each_member's_sign": {"agree": 7, "disagree": 0}, "on_each_pair's_order": {"agree": 19, "disagree": 0, "too_close_to_tell": 2}, "mean_difference": -0.0286, "mean_absolute_difference_as_percent_of_the_mean_size": 11.5, "mean_absolute_difference_in_changes_between_members_as_percent_of_their_mean_size": 16.4}, "HSE06-D3 against r²SCAN+rVV10": {"on_each_member's_sign": {"agree": 7, "disagree": 0}, "on_each_pair's_order": {"agree": 18, "disagree": 0, "too_close_to_tell": 3}, "mean_difference": -0.157, "mean_absolute_difference_as_percent_of_the_mean_size": 52.6, "mean_absolute_difference_in_changes_between_members_as_percent_of_their_mean_size": 61.2}, "ωB97M-V against r²SCAN+rVV10": {"on_each_member's_sign": {"agree": 7, "disagree": 0}, "on_each_pair's_order": {"agree": 19, "disagree": 0, "too_close_to_tell": 2}, "mean_difference": -0.0857, "mean_absolute_difference_as_percent_of_the_mean_size": 28.7, "mean_absolute_difference_in_changes_between_members_as_percent_of_their_mean_size": 32.8}}}]}